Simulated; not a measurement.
{"formula": "Y2NiSn4", "space_group": "Amm2", "property": "plasma frequency and Fermi velocity", "method": {"name": "r²SCAN", "program": "The DFT code and BoltzTraP2 26.3.1", "known_error": "In our tests on 28 metals, its plasma frequencies missed the measured ones by 13% in the median and were mostly too high, most of all in the magnets Fe and FeSn, at 1.7 and 2.6 times the measured."}, "notes": ["BoltzTraP2 interpolated the bands from 216 irreducible k-points. The sums over the Fermi surface are at 300 K, without spin–orbit coupling. The plasma frequency is Drude's, unscreened. All electrons are taken to have one mean free path λ, which isn't calculated. Correlations that make electrons heavier are left out."], "caution": "The crystal's structure or ground state is in some doubt; see the notes after the results.", "values": {"plasma_frequency_eV": 3.98, "rms_fermi_velocity_1e5_m_per_s": 6.33, "resistivity_times_mean_free_path_1e-16_ohm_m2": 20.8, "lowest_plasma_frequency_eV": 2.88, "highest_plasma_frequency_eV": 4.6, "resistivity_times_mean_free_path_along_best_axis_1e-16_ohm_m2": 15.9, "resistivity_times_mean_free_path_along_worst_axis_1e-16_ohm_m2": 35.4}, "structure": {"cell": {"a": 4.396, "b": 4.385, "c": 17.354}, "sites": [["Y", "2a", 0, 0, 0], ["Y", "2b", 0.5, 0, 0.2107], ["Ni", "2a", 0, 0, 0.7928], ["Sn", "2a", 0, 0, 0.3641], ["Sn", "2a", 0, 0, 0.6517], ["Sn", "2b", 0.5, 0, 0.5429], ["Sn", "2b", 0.5, 0, 0.8631]], "relaxed_in": "r²SCAN", "starting_structure": "a guess, made by putting other elements into another crystal's structure, and relaxing or resizing it with learned potentials"}, "ground_state": {"method": "r²SCAN", "program": "dft", "energy_above_hull_meV_per_atom": 27, "magnetic_order": "none"}, "notes_on_the_results": {"notes": ["The plasma frequency is 4.60 eV along a, 4.26 along b and 2.88 along c, with a root mean square of 3.98. On their own k-mesh, these sums have 0.36 states per eV and atom at the Fermi level.", "The resistivity times λ is 15.9 × 10⁻¹⁶ Ω m² along a, 18.9 along b and 35.4 along c, with a harmonic mean of 20.8.", "The remaining notes are on the crystal's structure and ground state.", "Another structure of this formula, one built by analogy in space group Pnma, lies 17 meV per atom below the crystal."]}, "run_times": {"this_property": ["r²SCAN single point with band energies (7 atoms, 270 k-points, bands at 112 k-points): 28 s on 4 vCPUs (Intel Xeon).", "r²SCAN single point with band energies, 2 runs (7 atoms, 270 k-points): 12 s (bands at 216 k-points) and 18 s (bands at 320 k-points) on 16 vCPUs (AMD EPYC).", "BoltzTraP2, band interpolation and Boltzmann transport, 2 runs (7 atoms, 4 bands): 3 s (112 irreducible k-points) and 4 s (216 irreducible k-points) on 4 vCPUs (AMD EPYC).", "Together these used 10 vCPU-minutes."]}}